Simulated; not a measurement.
{"formula": "Cs2AgCmI6", "space_group": "Fm-3m", "property": "magnetic ground state among collinear orders", "method": {"name": "r²SCAN+rVV10", "program": "dft", "known_error": "On compounds of Ce, Yb and the actinides in our tests, it told rightly whether a magnet has a net moment or is an antiferromagnet in 29 of 41, and gave moments to 30 of 43 that have no magnetic order."}, "notes": ["The moments are spins alone, and a site's is that within a sphere whose radius is about 0.4 of its atom's shortest bond.", "The values with spin–orbit coupling rest on a further run, with no atom moved and the spins started along c. All the others leave it out.", "Nearly all the compounds of Cm from which the hull is built are copies of like elements' compounds, so a missing competing phase is likelier than usual.", "The gap of a halide in r²SCAN+rVV10 is typically 25 to 35% too narrow, by our tests.", "With spin–orbit coupling a gap in r²SCAN+rVV10 is usually too narrow, so it needn't be nearer the real one than the gap without."], "caution": "Some of these results are doubtful; see the notes after them.", "values": {"magnetic_order": "antiferromagnetic", "kind_of_order_is_decided_in_this_method": true, "net_moment_μB_per_formula_unit": 0.0, "site_moments_μB": {"Cm": [6.8, -6.8]}, "with_spin_orbit": {"sizes_of_spin_moments_μB": {"Cm": 6.64}}, "without_it_on_the_same_k_points": {"sizes_of_spin_moments_μB": {"Cm": 6.8}}, "list_of_orders": [{"order": "the ground state's order (spins opposed in 2/3 of the Cm–Cm pairs at 8.52 Å)", "energy_meV_per_magnetic_atom": -0.6}, {"order": "spins opposed in half of the Cm–Cm pairs at 8.52 Å", "energy_meV_per_magnetic_atom": -0.6}, {"order": "parallel spins", "energy_meV_per_magnetic_atom": 0}]}, "structure": {"cell": {"a": 12.055}, "sites": [["Cs", "8c", 0.25, 0.25, 0.25], ["Ag", "4a", 0, 0, 0], ["Cm", "4b", 0.5, 0.5, 0.5], ["I", "24e", 0.2473, 0, 0]], "relaxed_in": "r²SCAN+rVV10", "starting_structure": "a guess, made by putting other elements into another crystal's structure, with its cell estimated from like compounds, by learned potentials and a fit to DFT's volumes"}, "ground_state": {"method": "r²SCAN+rVV10", "program": "dft", "energy_above_hull_meV_per_atom": 19}, "notes_on_the_results": {"notes": ["By their coarse meshes of k-points, the list's energies can be several meV off.", "Spins are opposed in 2/3 of the Cm–Cm pairs at 8.52 Å and in none at 12.06 Å. The spins form alternating (100) layers, 6.0 Å apart. With its spins parallel, the net moment is 7.00 μB per formula unit, which counts the spin outside the spheres too. The spins lie 8.5 Å or more apart and hardly couple, so they would be paramagnetic at all but the lowest temperatures.", "This is the lowest state found from three collinear starts. The list's distances and energies, per Cm, are from rougher runs with fewer k-points, on the structure relaxed from parallel spins. With the full k-points, and relaxed only where that promised a gain, this state lies 0.6 meV per Cm below parallel spins. Relaxing this order promised next to no gain, so its structure is the one to which the parallel start relaxed.", "The ground state's band edges weren't searched for again with spin–orbit coupling, so its gap with that may be too wide."]}}